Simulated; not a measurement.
{"formula": "Cu3PTe4", "space_group": "Pmn2_1", "property": "plasma frequency and Fermi velocity", "method": {"name": "r²SCAN+rVV10", "program": "The DFT code and BoltzTraP2 26.3.1", "known_error": "In our tests on 28 metals, its plasma frequencies missed the measured ones by 13% in the median and were mostly too high, most of all in the magnets Fe and FeSn, at 1.7 and 2.6 times the measured."}, "notes": ["BoltzTraP2 interpolated the bands from 250 irreducible k-points. The sums over the Fermi surface are at 300 K, without spin–orbit coupling. The plasma frequency is Drude's, unscreened. All electrons are taken to have one mean free path λ, which isn't calculated. Correlations that make electrons heavier are left out.", "The remaining notes are on the crystal's structure and ground state.", "r²SCAN+rVV10 puts Cu's and Ag's filled d levels too high, so such a compound's gap is typically 0.6 to 1.1 eV too narrow, and can close."], "caution": "Some of these results are doubtful; see the notes after them.", "structure": {"cell": {"a": 8.271, "b": 7.125, "c": 6.821}, "sites": [["Cu", "2a", 0, 0.1589, 0], ["Cu", "4b", 0.2472, 0.3254, 0.4923], ["P", "2a", 0, 0.8303, 0.4975], ["Te", "2a", 0, 0.1612, 0.6259], ["Te", "2a", 0, 0.8237, 0.1251], ["Te", "4b", 0.2506, 0.6602, 0.6215]], "relaxed_in": "r²SCAN+rVV10", "starting_structure": "a guess, made by putting other elements into another crystal's structure, and relaxing or resizing it with learned potentials"}, "values": {"plasma_frequency_eV": 0.91, "rms_fermi_velocity_1e5_m_per_s": 2.65, "resistivity_times_mean_free_path_1e-16_ohm_m2": 167, "lowest_plasma_frequency_eV": 0.78, "highest_plasma_frequency_eV": 1.07, "resistivity_times_mean_free_path_along_best_axis_1e-16_ohm_m2": 123, "resistivity_times_mean_free_path_along_worst_axis_1e-16_ohm_m2": 218}, "ground_state": {"method": "r²SCAN+rVV10", "program": "dft", "energy_above_hull_meV_per_atom": 61, "magnetic_order": "none"}, "notes_on_the_results": {"notes": ["The plasma frequency is 1.07 eV along a, 0.85 along c and 0.78 along b, with a root mean square of 0.91. On their own k-mesh, these sums have 0.11 states per eV and atom at the Fermi level.", "The resistivity times λ is 123 × 10⁻¹⁶ Ω m² along a, 193 along c and 218 along b, with a harmonic mean of 167.", "In this method it has few carriers, whose number rests on a slight overlap of the bands, so these figures are only rough."]}, "run_times": {"this_property": ["r²SCAN+rVV10 single point with band energies, 5 runs (16 atoms, 120 k-points): from 25 s (bands at 45 k-points) to 1.7 min (bands at 320 k-points) on 16 vCPUs (AMD EPYC), summing to 5.5 min.", "BoltzTraP2, band interpolation and Boltzmann transport, 3 runs (16 atoms, 6 bands): from 2 s (45 irreducible k-points) to 3 s (250 irreducible k-points) on 4 vCPUs (AMD EPYC), summing to 8 s.", "Together these used 89 vCPU-minutes."]}}